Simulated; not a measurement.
{"series": "Adsorption of NHx on zinc-blende ZnS(110), with one H₂S for each top Zn, a third of them split into SH and H", "what_changes": "the number of H", "about": "These values are gathered from the members' own records, and the series may have further members that aren't given here. A pair of members is compared in the methods that have both. The methods disagree on it if two put it in opposite orders, each by more than any stated margin, and it's otherwise too close to tell if one is within that margin. Signs are counted likewise. A percentage is null where the mean size is within the margin. Agreement between methods doesn't show that they're right.", "quantities": [{"quantity": "adsorption energy, in eV", "methods_and_checks": ["Plane-wave PAW DFT, with one adsorbate in a periodic slab's cell. A learned potential proposed the poses, r²SCAN+rVV10 relaxed the best, and the other functionals took its lowest structure, which they relaxed again on metals and left as it was elsewhere, so another form may be lower in them. Each value is for the lowest structure found in which the adsorbate stays whole, counted from the clean slab and the free adsorbate, and is negative for binding. A member that reacted in every start, or in effect in its lowest structure, is missing. Reactions weren't searched for and no barrier was calculated, so a member with no remark on a lower product may be only metastable too. Members can also differ in their cell, as each one's coverage shows, and unlike surfaces in their slab's thickness and in how fully they're ended."], "members": [{"member": "N", "note": "0.8 per nm²; N bonded to the surface's S at 1.61 Å, reaching below the outermost atoms; counted from a metastable form of the clean slab; the search also met a lower product of a reaction, at -3.39 eV in r²SCAN+rVV10; its class is unchecked against measurements", "r²SCAN+rVV10": -2.11, "rev-vdW-DF2": -2.45, "RPBE-D3": -2.29, "HSE06-D3": -2.03, "ωB97M-V": -1.99}, {"member": "NH3", "note": "0.8 per nm²; hydrogen-bonded; counted from a metastable form of the clean slab; the search also met a lower product of a reaction, at -0.97 eV in r²SCAN+rVV10; its class is unchecked against measurements", "r²SCAN+rVV10": -0.48, "rev-vdW-DF2": -0.45, "RPBE-D3": -0.47, "HSE06-D3": -0.48, "ωB97M-V": -0.38}], "agreement": {"margin": 0.05, "all methods": {"on_each_member's_sign": {"agree": 2, "disagree": 0}, "on_each_pair's_order": {"agree": 1, "disagree": 0}}, "rev-vdW-DF2 against r²SCAN+rVV10": {"on_each_member's_sign": {"agree": 2, "disagree": 0}, "on_each_pair's_order": {"agree": 1, "disagree": 0}, "mean_difference": -0.155, "mean_absolute_difference_as_percent_of_the_mean_size": 14.3, "mean_absolute_difference_in_changes_between_members_as_percent_of_their_mean_size": 22.7}, "RPBE-D3 against r²SCAN+rVV10": {"on_each_member's_sign": {"agree": 2, "disagree": 0}, "on_each_pair's_order": {"agree": 1, "disagree": 0}, "mean_difference": -0.085, "mean_absolute_difference_as_percent_of_the_mean_size": 7.3, "mean_absolute_difference_in_changes_between_members_as_percent_of_their_mean_size": 11.7}, "HSE06-D3 against r²SCAN+rVV10": {"on_each_member's_sign": {"agree": 2, "disagree": 0}, "on_each_pair's_order": {"agree": 1, "disagree": 0}, "mean_difference": 0.04, "mean_absolute_difference_as_percent_of_the_mean_size": 3.1, "mean_absolute_difference_in_changes_between_members_as_percent_of_their_mean_size": 4.9}, "ωB97M-V against r²SCAN+rVV10": {"on_each_member's_sign": {"agree": 2, "disagree": 0}, "on_each_pair's_order": {"agree": 1, "disagree": 0}, "mean_difference": 0.11, "mean_absolute_difference_as_percent_of_the_mean_size": 8.5, "mean_absolute_difference_in_changes_between_members_as_percent_of_their_mean_size": 1.2}}}]}